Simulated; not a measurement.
{"series": "Thermal ALD from Mo((CH3)3CN)2(N(CH3)2)2 and (CH3)2NNH2", "what_changes": "the film or its face", "about": "These values are gathered from the members' own records, and the series may have further members that aren't given here. A pair of members is compared in the methods that have both. The methods disagree on it if two put it in opposite orders, each by more than any stated margin, and it's otherwise too close to tell if one is within that margin. Signs are counted likewise. A percentage is null where the mean size is within the margin. Agreement between methods doesn't show that they're right.", "quantities": [{"quantity": "the lowest temperature at which one dose of the precursor by itself leaves a C atom a nm² in broken ligands, in K", "methods_and_checks": ["Our own mean-field simulations of thermal ALD on one face of the film, every 25 °C from 50 to 650 °C, with rate constants from plane-wave DFT: rev-vdW-DF2's structures and vibrations, and each functional's single points. Doses are 10 Pa of the precursor for 2 s and 100 Pa of each co-reactant for 10 s. optB88-vdW is close kin to rev-vdW-DF2, and RPBE has no dispersion, which can give a molecule a false barrier to landing. The model has only the film's own surface and buries free carbon only where a quantity says so, so it can miss the decomposition that ends a real window. It assumes that by-products never return, so that an uphill cycle can run, that a dose of Si or B limits itself, and that just one layer of a compound film can react in a cycle, and mixes freely. It also assumes that H and a co-reactant's own species don't crowd the precursor's, though in DFT's layers they do. Many windows rest on that, so a note gives rev-vdW-DF2's value with shared crowding where it differs. Each cycle has its own list of steps, whose choice can change a carbon-bearing precursor's growth hundreds of times, and decide whether there is any. A full layer can jam, since a step's products need their whole size in it, which can give a false lack of growth. Growth can be very sensitive to those sizes: making one residue 7% smaller cut one cycle's a hundredfold, and giving fragments that differ only in H their own sizes, in place of one, moved some onsets by over 200 K, in several functionals alike. Growth counts as the film's where it's near its composition, the precursor doesn't go on depositing with its residues, and no one foreign solid stays favoured, with over one atom a nm² of its foreign elements on the face, through all the doses (in unlimited growth, the precursor's) of the last cycle, or of most of the last ones where they swing. One usually is after some dose, so a real film may be impure. Growth doesn't count as self-limited where a longer dose of the precursor, or of a co-reactant with Al or Zn, was found to raise the deposit steeply, to several layers. All four functionals put every checked deposition from a halide, a carbonyl or RuO4 too far uphill, by about half of its enthalpy's mean size, so a lack of growth, or etching, may be false even where they agree. This model missed our pass mark against published processes (70% of each outcome right, and temperatures within 50 K, better than guessing their median and 75% in order). So did an earlier version, whose cases guided its changes. It ran at its own doses, on flat faces, and is fitted to no case, but wasn't built blind to any. Growth counted, self-limited or not, at any temperature that the paper tried, unless one foreign solid stayed favoured. The figures are rev-vdW-DF2's. Its new cases are too few for a pass. Of 6 processes that grew the metal, it grew it in 3, but all of those are just old cases with one more dose. In 6 that grew an oxide or a nitride, it grew no metal, but nothing else either. For 7 precursors, its temperatures of decomposition were a mean 219 K from the published ones (42% of the absolute temperature; +162 K with its sign), or 120 K (23%; +40 K) if their carbon can become graphite, against 85 K for guessing their median. Many of the published ones are only upper bounds, and one is disputed. On the old cases, which are no test of the changes, it grew the metal in 19 of the 24 that did (RPBE in 4, and rev-vdW-DF2 in 2 if every adsorbate crowds every other), and wrongly in 3 of the 11 that didn't. It was off by 78 K (16%; +58 K) in 18 lowest reported temperatures of growth, against 47 K for guessing, and by 267 K (50%; +255 K) in 8 of decomposition, or 126 K (24%; +37 K) with graphite, against 86 K. Temperatures outside 50 to 650 °C count as those ends, and without graphite 9 of the 15 precursors didn't decompose below 650 °C. Most of the processes that grew the metal burn the ligands of Ru, Rh or Ir, and none confirms the model's growth from a chloride, or of a silicide or an aluminide. The model also missed our pass mark on published processes for Co, Cu, Ni, Pt, W and four nitrides, with no silicide or aluminide among them. They were listed beforehand, but the model was then changed after runs on closely related cycles, and a few weren't calculated. In rev-vdW-DF2 it grew the metal in 13 of 15 that did (7 if every adsorbate crowds every other, and 4 in RPBE), though two of those were only a Cu precursor's own decomposition. The count stayed at 13 until more of nitrogen's steps were added, which made it 14, but that came after these results had been seen, so the gain is no test. It grew the metal in just 2 of 12 more that had been set aside as poorer tests. It grew a conducting nitride in 2 of 10 that did, and only from 450 °C. Of 28 that gave an oxide, another nitride or nothing, it wrongly grew the conductor in 11 (4 with that crowding), and nothing in 14. With O₂ or O₃ as the only co-reactant, all 12 processes of Co, Cu, Ni and W really gave oxides, but it gave the metal in 7. It was off by a mean 122 K (23% of the absolute temperature; +89 K with its sign) in 11 lowest reported temperatures of growth, most of all on the nitrides, against 79 K for guessing their median. In 11 temperatures of decomposition, many only bounds and none on Cu or Ni, it was off by 264 K (51%; +264 K), or 135 K (26%; +84 K) with graphite, against 66 K. Those figures count as 650 °C the 2 that didn't grow below that, and the 7 that didn't decompose (1 with graphite)."], "members": [{"member": "Mo(110)", "note": "None up to 923 K in RPBE. Perhaps lower in rev-vdW-DF2, r²SCAN+rVV10 and optB88-vdW. The precursor's carbon has no sink in the model's main runs, so any that stays shuts the face, and limits the growth by assumption. A lack of deposition by the precursor alone, or a window's upper end, is therefore no sign that it's stable. In the other limit, if its carbon can also become graphite with no barrier, which may be too easy, the precursor alone first goes on depositing at 550 °C in rev-vdW-DF2. Only bare C atoms and chains become graphite, so any other fragments can jam the face, and delay that by over 100 K. Near or below the simulated amounts of C*, DFT's layers rebuild the face or react, so their saturation is unsure, and a real face may go on reacting.", "rev-vdW-DF2": 323.0, "r²SCAN+rVV10": 323.0, "optB88-vdW": 323.0}, {"member": "β-Mo₂N(001)", "note": "None up to 923 K in RPBE. Perhaps lower in rev-vdW-DF2, r²SCAN+rVV10 and optB88-vdW. On a nitride the model has only some of the states through which a real cycle may run, and the metal has to lose its halogens and organic ligands before it joins the film. That can decide the outcome, so a lack of growth may be false. The precursor's carbon has no sink in the model's main runs, so any that stays shuts the face, and limits the growth by assumption. A lack of deposition by the precursor alone, or a window's upper end, is therefore no sign that it's stable. In the other limit, if its carbon can also become graphite with no barrier, which may be too easy, the precursor alone first goes on depositing at 425 °C in rev-vdW-DF2. Only bare C atoms and chains become graphite, so any other fragments can jam the face, and delay that by over 100 K. Near or below the simulated amounts of C* and N*, DFT's layers rebuild the face or react, so their saturation is unsure, and a real face may go on reacting.", "rev-vdW-DF2": 323.0, "r²SCAN+rVV10": 323.0, "optB88-vdW": 323.0}], "agreement": {"margin": 25.0, "all methods": {"on_each_member's_sign": {"agree": 2, "disagree": 0}, "on_each_pair's_order": {"agree": 0, "disagree": 0, "too_close_to_tell": 1}}, "r²SCAN+rVV10 against rev-vdW-DF2": {"on_each_member's_sign": {"agree": 2, "disagree": 0}, "on_each_pair's_order": {"agree": 0, "disagree": 0, "too_close_to_tell": 1}, "mean_difference": 0.0, "mean_absolute_difference_as_percent_of_the_mean_size": 0.0, "mean_absolute_difference_in_changes_between_members_as_percent_of_their_mean_size": null}, "optB88-vdW against rev-vdW-DF2": {"on_each_member's_sign": {"agree": 2, "disagree": 0}, "on_each_pair's_order": {"agree": 0, "disagree": 0, "too_close_to_tell": 1}, "mean_difference": 0.0, "mean_absolute_difference_as_percent_of_the_mean_size": 0.0, "mean_absolute_difference_in_changes_between_members_as_percent_of_their_mean_size": null}}}, {"quantity": "the lowest temperature at which the precursor by itself goes on depositing if its carbon can also become graphite with no barrier, in K", "methods_and_checks": ["Our own mean-field simulations of thermal ALD on one face of the film, every 25 °C from 50 to 650 °C, with rate constants from plane-wave DFT: rev-vdW-DF2's structures and vibrations, and each functional's single points. Doses are 10 Pa of the precursor for 2 s and 100 Pa of each co-reactant for 10 s. optB88-vdW is close kin to rev-vdW-DF2, and RPBE has no dispersion, which can give a molecule a false barrier to landing. The model has only the film's own surface and buries free carbon only where a quantity says so, so it can miss the decomposition that ends a real window. It assumes that by-products never return, so that an uphill cycle can run, that a dose of Si or B limits itself, and that just one layer of a compound film can react in a cycle, and mixes freely. It also assumes that H and a co-reactant's own species don't crowd the precursor's, though in DFT's layers they do. Many windows rest on that, so a note gives rev-vdW-DF2's value with shared crowding where it differs. Each cycle has its own list of steps, whose choice can change a carbon-bearing precursor's growth hundreds of times, and decide whether there is any. A full layer can jam, since a step's products need their whole size in it, which can give a false lack of growth. Growth can be very sensitive to those sizes: making one residue 7% smaller cut one cycle's a hundredfold, and giving fragments that differ only in H their own sizes, in place of one, moved some onsets by over 200 K, in several functionals alike. Growth counts as the film's where it's near its composition, the precursor doesn't go on depositing with its residues, and no one foreign solid stays favoured, with over one atom a nm² of its foreign elements on the face, through all the doses (in unlimited growth, the precursor's) of the last cycle, or of most of the last ones where they swing. One usually is after some dose, so a real film may be impure. Growth doesn't count as self-limited where a longer dose of the precursor, or of a co-reactant with Al or Zn, was found to raise the deposit steeply, to several layers. All four functionals put every checked deposition from a halide, a carbonyl or RuO4 too far uphill, by about half of its enthalpy's mean size, so a lack of growth, or etching, may be false even where they agree. This model missed our pass mark against published processes (70% of each outcome right, and temperatures within 50 K, better than guessing their median and 75% in order). So did an earlier version, whose cases guided its changes. It ran at its own doses, on flat faces, and is fitted to no case, but wasn't built blind to any. Growth counted, self-limited or not, at any temperature that the paper tried, unless one foreign solid stayed favoured. The figures are rev-vdW-DF2's. Its new cases are too few for a pass. Of 6 processes that grew the metal, it grew it in 3, but all of those are just old cases with one more dose. In 6 that grew an oxide or a nitride, it grew no metal, but nothing else either. For 7 precursors, its temperatures of decomposition were a mean 219 K from the published ones (42% of the absolute temperature; +162 K with its sign), or 120 K (23%; +40 K) if their carbon can become graphite, against 85 K for guessing their median. Many of the published ones are only upper bounds, and one is disputed. On the old cases, which are no test of the changes, it grew the metal in 19 of the 24 that did (RPBE in 4, and rev-vdW-DF2 in 2 if every adsorbate crowds every other), and wrongly in 3 of the 11 that didn't. It was off by 78 K (16%; +58 K) in 18 lowest reported temperatures of growth, against 47 K for guessing, and by 267 K (50%; +255 K) in 8 of decomposition, or 126 K (24%; +37 K) with graphite, against 86 K. Temperatures outside 50 to 650 °C count as those ends, and without graphite 9 of the 15 precursors didn't decompose below 650 °C. Most of the processes that grew the metal burn the ligands of Ru, Rh or Ir, and none confirms the model's growth from a chloride, or of a silicide or an aluminide. The model also missed our pass mark on published processes for Co, Cu, Ni, Pt, W and four nitrides, with no silicide or aluminide among them. They were listed beforehand, but the model was then changed after runs on closely related cycles, and a few weren't calculated. In rev-vdW-DF2 it grew the metal in 13 of 15 that did (7 if every adsorbate crowds every other, and 4 in RPBE), though two of those were only a Cu precursor's own decomposition. The count stayed at 13 until more of nitrogen's steps were added, which made it 14, but that came after these results had been seen, so the gain is no test. It grew the metal in just 2 of 12 more that had been set aside as poorer tests. It grew a conducting nitride in 2 of 10 that did, and only from 450 °C. Of 28 that gave an oxide, another nitride or nothing, it wrongly grew the conductor in 11 (4 with that crowding), and nothing in 14. With O₂ or O₃ as the only co-reactant, all 12 processes of Co, Cu, Ni and W really gave oxides, but it gave the metal in 7. It was off by a mean 122 K (23% of the absolute temperature; +89 K with its sign) in 11 lowest reported temperatures of growth, most of all on the nitrides, against 79 K for guessing their median. In 11 temperatures of decomposition, many only bounds and none on Cu or Ni, it was off by 264 K (51%; +264 K), or 135 K (26%; +84 K) with graphite, against 66 K. Those figures count as 650 °C the 2 that didn't grow below that, and the 7 that didn't decompose (1 with graphite)."], "members": [{"member": "Mo(110)", "note": "No temperature can be given in RPBE. The precursor's carbon has no sink in the model's main runs, so any that stays shuts the face, and limits the growth by assumption. A lack of deposition by the precursor alone, or a window's upper end, is therefore no sign that it's stable. In the other limit, if its carbon can also become graphite with no barrier, which may be too easy, the precursor alone first goes on depositing at 550 °C in rev-vdW-DF2. Only bare C atoms and chains become graphite, so any other fragments can jam the face, and delay that by over 100 K. Near or below the simulated amounts of C*, DFT's layers rebuild the face or react, so their saturation is unsure, and a real face may go on reacting.", "rev-vdW-DF2": 823.0, "r²SCAN+rVV10": 873.0, "optB88-vdW": 823.0}, {"member": "β-Mo₂N(001)", "note": "No temperature can be given in RPBE. With shared crowding, 873 K. On a nitride the model has only some of the states through which a real cycle may run, and the metal has to lose its halogens and organic ligands before it joins the film. That can decide the outcome, so a lack of growth may be false. The precursor's carbon has no sink in the model's main runs, so any that stays shuts the face, and limits the growth by assumption. A lack of deposition by the precursor alone, or a window's upper end, is therefore no sign that it's stable. In the other limit, if its carbon can also become graphite with no barrier, which may be too easy, the precursor alone first goes on depositing at 425 °C in rev-vdW-DF2. Only bare C atoms and chains become graphite, so any other fragments can jam the face, and delay that by over 100 K. Near or below the simulated amounts of C* and N*, DFT's layers rebuild the face or react, so their saturation is unsure, and a real face may go on reacting.", "rev-vdW-DF2": 698.0, "r²SCAN+rVV10": 723.0, "optB88-vdW": 698.0}], "agreement": {"margin": 25.0, "all methods": {"on_each_member's_sign": {"agree": 2, "disagree": 0}, "on_each_pair's_order": {"agree": 1, "disagree": 0}}, "r²SCAN+rVV10 against rev-vdW-DF2": {"on_each_member's_sign": {"agree": 2, "disagree": 0}, "on_each_pair's_order": {"agree": 1, "disagree": 0}, "mean_difference": 37.5, "mean_absolute_difference_as_percent_of_the_mean_size": 4.9, "mean_absolute_difference_in_changes_between_members_as_percent_of_their_mean_size": 20.0}, "optB88-vdW against rev-vdW-DF2": {"on_each_member's_sign": {"agree": 2, "disagree": 0}, "on_each_pair's_order": {"agree": 1, "disagree": 0}, "mean_difference": 0.0, "mean_absolute_difference_as_percent_of_the_mean_size": 0.0, "mean_absolute_difference_in_changes_between_members_as_percent_of_their_mean_size": 0.0}}}, {"quantity": "the width of the film's window of self-limited growth up to 400 °C, in K (25 for each temperature in it)", "methods_and_checks": ["Our own mean-field simulations of thermal ALD on one face of the film, every 25 °C from 50 to 650 °C, with rate constants from plane-wave DFT: rev-vdW-DF2's structures and vibrations, and each functional's single points. Doses are 10 Pa of the precursor for 2 s and 100 Pa of each co-reactant for 10 s. optB88-vdW is close kin to rev-vdW-DF2, and RPBE has no dispersion, which can give a molecule a false barrier to landing. The model has only the film's own surface and buries free carbon only where a quantity says so, so it can miss the decomposition that ends a real window. It assumes that by-products never return, so that an uphill cycle can run, that a dose of Si or B limits itself, and that just one layer of a compound film can react in a cycle, and mixes freely. It also assumes that H and a co-reactant's own species don't crowd the precursor's, though in DFT's layers they do. Many windows rest on that, so a note gives rev-vdW-DF2's value with shared crowding where it differs. Each cycle has its own list of steps, whose choice can change a carbon-bearing precursor's growth hundreds of times, and decide whether there is any. A full layer can jam, since a step's products need their whole size in it, which can give a false lack of growth. Growth can be very sensitive to those sizes: making one residue 7% smaller cut one cycle's a hundredfold, and giving fragments that differ only in H their own sizes, in place of one, moved some onsets by over 200 K, in several functionals alike. Growth counts as the film's where it's near its composition, the precursor doesn't go on depositing with its residues, and no one foreign solid stays favoured, with over one atom a nm² of its foreign elements on the face, through all the doses (in unlimited growth, the precursor's) of the last cycle, or of most of the last ones where they swing. One usually is after some dose, so a real film may be impure. Growth doesn't count as self-limited where a longer dose of the precursor, or of a co-reactant with Al or Zn, was found to raise the deposit steeply, to several layers. All four functionals put every checked deposition from a halide, a carbonyl or RuO4 too far uphill, by about half of its enthalpy's mean size, so a lack of growth, or etching, may be false even where they agree. This model missed our pass mark against published processes (70% of each outcome right, and temperatures within 50 K, better than guessing their median and 75% in order). So did an earlier version, whose cases guided its changes. It ran at its own doses, on flat faces, and is fitted to no case, but wasn't built blind to any. Growth counted, self-limited or not, at any temperature that the paper tried, unless one foreign solid stayed favoured. The figures are rev-vdW-DF2's. Its new cases are too few for a pass. Of 6 processes that grew the metal, it grew it in 3, but all of those are just old cases with one more dose. In 6 that grew an oxide or a nitride, it grew no metal, but nothing else either. For 7 precursors, its temperatures of decomposition were a mean 219 K from the published ones (42% of the absolute temperature; +162 K with its sign), or 120 K (23%; +40 K) if their carbon can become graphite, against 85 K for guessing their median. Many of the published ones are only upper bounds, and one is disputed. On the old cases, which are no test of the changes, it grew the metal in 19 of the 24 that did (RPBE in 4, and rev-vdW-DF2 in 2 if every adsorbate crowds every other), and wrongly in 3 of the 11 that didn't. It was off by 78 K (16%; +58 K) in 18 lowest reported temperatures of growth, against 47 K for guessing, and by 267 K (50%; +255 K) in 8 of decomposition, or 126 K (24%; +37 K) with graphite, against 86 K. Temperatures outside 50 to 650 °C count as those ends, and without graphite 9 of the 15 precursors didn't decompose below 650 °C. Most of the processes that grew the metal burn the ligands of Ru, Rh or Ir, and none confirms the model's growth from a chloride, or of a silicide or an aluminide. The model also missed our pass mark on published processes for Co, Cu, Ni, Pt, W and four nitrides, with no silicide or aluminide among them. They were listed beforehand, but the model was then changed after runs on closely related cycles, and a few weren't calculated. In rev-vdW-DF2 it grew the metal in 13 of 15 that did (7 if every adsorbate crowds every other, and 4 in RPBE), though two of those were only a Cu precursor's own decomposition. The count stayed at 13 until more of nitrogen's steps were added, which made it 14, but that came after these results had been seen, so the gain is no test. It grew the metal in just 2 of 12 more that had been set aside as poorer tests. It grew a conducting nitride in 2 of 10 that did, and only from 450 °C. Of 28 that gave an oxide, another nitride or nothing, it wrongly grew the conductor in 11 (4 with that crowding), and nothing in 14. With O₂ or O₃ as the only co-reactant, all 12 processes of Co, Cu, Ni and W really gave oxides, but it gave the metal in 7. It was off by a mean 122 K (23% of the absolute temperature; +89 K with its sign) in 11 lowest reported temperatures of growth, most of all on the nitrides, against 79 K for guessing their median. In 11 temperatures of decomposition, many only bounds and none on Cu or Ni, it was off by 264 K (51%; +264 K), or 135 K (26%; +84 K) with graphite, against 66 K. Those figures count as 650 °C the 2 that didn't grow below that, and the 7 that didn't decompose (1 with graphite)."], "members": [{"member": "Mo(110)", "note": "The precursor's carbon has no sink in the model's main runs, so any that stays shuts the face, and limits the growth by assumption. A lack of deposition by the precursor alone, or a window's upper end, is therefore no sign that it's stable. In the other limit, if its carbon can also become graphite with no barrier, which may be too easy, the precursor alone first goes on depositing at 550 °C in rev-vdW-DF2. Only bare C atoms and chains become graphite, so any other fragments can jam the face, and delay that by over 100 K. Near or below the simulated amounts of C*, DFT's layers rebuild the face or react, so their saturation is unsure, and a real face may go on reacting.", "rev-vdW-DF2": 0.0, "r²SCAN+rVV10": 0.0, "optB88-vdW": 0.0, "RPBE": 0.0}, {"member": "β-Mo₂N(001)", "note": "On a nitride the model has only some of the states through which a real cycle may run, and the metal has to lose its halogens and organic ligands before it joins the film. That can decide the outcome, so a lack of growth may be false. The precursor's carbon has no sink in the model's main runs, so any that stays shuts the face, and limits the growth by assumption. A lack of deposition by the precursor alone, or a window's upper end, is therefore no sign that it's stable. In the other limit, if its carbon can also become graphite with no barrier, which may be too easy, the precursor alone first goes on depositing at 425 °C in rev-vdW-DF2. Only bare C atoms and chains become graphite, so any other fragments can jam the face, and delay that by over 100 K. Near or below the simulated amounts of C* and N*, DFT's layers rebuild the face or react, so their saturation is unsure, and a real face may go on reacting.", "rev-vdW-DF2": 0.0, "r²SCAN+rVV10": 0.0, "optB88-vdW": 0.0, "RPBE": 0.0}], "agreement": {"margin": 25.0, "all methods but RPBE": {"on_each_member's_sign": {"agree": 0, "disagree": 0, "too_close_to_tell": 2}, "on_each_pair's_order": {"agree": 0, "disagree": 0, "too_close_to_tell": 1}}, "all methods": {"on_each_member's_sign": {"agree": 0, "disagree": 0, "too_close_to_tell": 2}, "on_each_pair's_order": {"agree": 0, "disagree": 0, "too_close_to_tell": 1}}, "r²SCAN+rVV10 against rev-vdW-DF2": {"on_each_member's_sign": {"agree": 0, "disagree": 0, "too_close_to_tell": 2}, "on_each_pair's_order": {"agree": 0, "disagree": 0, "too_close_to_tell": 1}, "mean_difference": 0.0, "mean_absolute_difference_as_percent_of_the_mean_size": null, "mean_absolute_difference_in_changes_between_members_as_percent_of_their_mean_size": null}, "optB88-vdW against rev-vdW-DF2": {"on_each_member's_sign": {"agree": 0, "disagree": 0, "too_close_to_tell": 2}, "on_each_pair's_order": {"agree": 0, "disagree": 0, "too_close_to_tell": 1}, "mean_difference": 0.0, "mean_absolute_difference_as_percent_of_the_mean_size": null, "mean_absolute_difference_in_changes_between_members_as_percent_of_their_mean_size": null}, "RPBE against rev-vdW-DF2": {"on_each_member's_sign": {"agree": 0, "disagree": 0, "too_close_to_tell": 2}, "on_each_pair's_order": {"agree": 0, "disagree": 0, "too_close_to_tell": 1}, "mean_difference": 0.0, "mean_absolute_difference_as_percent_of_the_mean_size": null, "mean_absolute_difference_in_changes_between_members_as_percent_of_their_mean_size": null}}}]}